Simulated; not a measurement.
{"material": "Cmcm ZrSi₂(001) on Ia-3 Gd₂O₃(110)", "family": "metals on semiconductors and insulators", "design": {"substrate": "Gd2O3", "film": "ZrSi2", "fit": 1}, "method": "One abrupt interface between two stoichiometric slabs in vacuum, at 0 K, with the film strained to the substrate. Indices are on the axes of each space group's standard setting. Each crystal was relaxed beforehand in r²SCAN+rVV10 in VASP. The learned potential PET-MAD ranked its faces and endings, and with D3 chose the arrangement, and but for magnetic metals and some other magnets set the film's thinning and inner displacements and each slab's far face, which DFT holds as they are. r²SCAN+rVV10 in our DFT code (PAW, 480 eV, dipole correction) relaxed up to 6 Å on each side of the interface, and the same atoms of each slab alone, for up to three pairs of endings. The values are those of the pair with the highest work of separation less the cost of its two cuts, which is the potential's less what the bare slabs gain in DFT. Band edges are those of the unstrained bulk crystals in HSE06, plus any spin–orbit shift from r²SCAN in VASP, lined up by the atoms' potentials in each slab's middle, and followed to the interface along any field there.", "check_against_measurements": {"summary": "The barriers were compared with published measurements on 249 pairs, whatever face was measured and with a pair's two barriers related by its measured gap, and were 0.45 eV off for electrons and 0.53 for holes (root mean square), with the largest misses on wide gaps. Their differences between two substrates under one metal beat predicting none, though for electrons only narrowly without the gaps of over 5 eV, but those between two metals on one substrate didn't: they were 0.44 eV off against 0.38, though 70% of those measured at 0.2 eV or more had the right sign. The works were compared with those of 62 pairs, mostly from liquid drops on ceramics or glass and then raised by 28% (the median by which the solid metals' calculated surface energies exceed their liquids' measured surface tensions), and were 0.76 J/m² too high on average, most of all on nitrides, SiC and diamond, and their differences were worse than predicting none (1.04 against 0.54 J/m²). The dipole is unchecked. Where two metals' barriers were calculated to differ by 0.65 eV or more, the measured difference was typically a third of that, so a ranking of metals is the calculation's, and may not hold in real contacts. The 25 electron barriers that were calculated at 0.6 eV or less, with 1.5 eV or more for holes, were 0.5 eV too low on average. About a fifth of the library was added after this comparison: most of its magnets, ordered alloys and semimetals, every crystal of over 24 atoms, and those with Pr, Nd or a noble gas. Eleven electron barriers with those metals, seven of them Cr's, were then 0.77 eV off, or 0.43 without Cr on BN, which was 2.2 eV too low. Three more were stopped unfinished.", "properties": {"electron barrier": {"bar": "missed, with an error in a change of substrate of 0.63 eV, against a bar of 0.40 and 1.31 for predicting no change", "least_change_taken_as_resolved": "0.65 eV"}, "hole barrier": {"bar": "missed, with an error in a change of substrate of 0.80 eV, against a bar of 0.40 and 1.71 for predicting no change", "least_change_taken_as_resolved": "0.8 eV"}}, "failed": {"a barrier's change between two metals on one substrate": "an error of 0.44 eV, against a bar of 0.40 and 0.38 for predicting no change", "work of separation": "an error in a change of 1.04 J/m², against a bar of 0.45 and 0.54 for predicting no change"}}, "known_limit": "Against measurements of liquid metals on crystals with a gap, this method's works of separation did worse than predicting no change. They are those of ideal, clean faces, and can be many times the measured ones, above all on diamond, SiC and nitrides. Where our DFT code holds a lanthanide's 4f shell in the core, it uses pslibrary's PAW files with an added f projector. That projector was set by agreement with VASP, so a repeat in VASP isn't wholly independent.", "warnings": ["The 4f electrons of Gd are held in the core, as for a trivalent atom, by pslibrary's PAW files with an added f projector that was set by agreement with VASP.", "Only those faces of Gd₂O₃ that have small cells were tried, so it may have one of lower energy.", "Nothing tests how far the two crystals would react in time, or whether this interface could be grown. Other faces, endings or oxygen contents can give very different values."], "substrate": {"formula": "Gd2O3", "space_group": "Ia-3", "lattice_lengths_A": [10.717, 10.717, 10.717], "face": "(110)", "cells_in_the_ending": 1, "outer_planes_before_relaxing": "Gd₃O₃, GdO₃ at 0.4 Å, GdO₃ at 1.9 Å, Gd₃O₂ at 2.2 Å", "on_the_relaxed_bare_face": "each element's outermost atom lies at a depth of 0.0 Å for O and 0.0 Å for Gd", "hse06_gap_eV": 5.39, "r2scan_rvv10_gap_without_spin_orbit_coupling_eV": 4.34, "spin_orbit_coupling_included": true, "bare_ionisation_energy_eV": 5.69, "bare_electron_affinity_eV": 0.3}, "film": {"formula": "ZrSi2", "space_group": "Cmcm", "lattice_lengths_A": [3.682, 14.811, 3.664], "face": "(001)", "cells_in_the_ending": 1, "outer_planes_before_relaxing": "ZrSi₂, ZrSi₂ at 1.8 Å", "on_the_relaxed_bare_face": "each element's outermost atom lies at a depth of 0.0 Å for Si and 0.2 Å for Zr", "note": "The lattice lengths are the unstrained crystal's, and the bare levels the strained film's.", "bare_work_function_eV": 4.47}, "fit": "3 cells of ZrSi₂(001) on 1 of Gd₂O₃(110), with [310] along [1-1-1], in 81.2 Å² and 163 atoms; the film is strained by +2.3% and −3.0% in the plane and +0.5% along its normal", "values": {"electron_barrier_eV": 1.57, "hole_barrier_eV": 3.82, "work_of_separation_J_per_m2": 1.46, "shortest_distance_across_A": 1.78, "interface_dipole_eV": 2.61}, "standard_errors": {"work_of_separation_J_per_m2": 0.01, "electron_barrier_eV": 0.08, "hole_barrier_eV": 0.08, "interface_dipole_eV": 0.02}, "definitions": {"electron_barrier_eV": "The substrate's conduction edge less the Fermi level.", "hole_barrier_eV": "The Fermi level less the substrate's valence edge.", "work_of_separation_J_per_m2": "The energy to part the interface into two relaxed slabs, with the film still strained.", "shortest_distance_across_A": "The shortest distance between an atom of the substrate and one of the film.", "interface_dipole_eV": "How far joining raises the film's levels against the substrate's, from where a common vacuum level puts them.", "standard_errors": "Rough allowances for tied endings, a field in a slab, charge in r²SCAN's bands or a semimetal's gap on the k-mesh. They aren't statistical, and leave out the method's own error."}, "search": ["the learned potential PET-MAD, with D3's dispersion, relaxed 32 placings of 2 pairs of endings, and has a work of separation of 1.70 J/m² for this one", "Gd₂O₃ ends, before relaxing and in one cell of its face, in Gd₃O₃, GdO₃ at 0.4 Å, GdO₃ at 1.9 Å, Gd₃O₂ at 2.2 Å", "ZrSi₂ ends, before relaxing and in one cell of its face, in ZrSi₂, ZrSi₂ at 1.8 Å", "the potential has no spin, and was given Y in place of Gd"], "other_endings": ["in the same DFT with Gd₂O₃ ending in GdO₃, Gd₃O₂ at 0.4 Å, O at 0.6 Å, Gd₃O₃ at 2.1 Å, which ranks 0.03 J/m² behind: electron barrier 1.40 eV, hole barrier 3.99 eV, dipole +2.57 eV and work of separation 1.43 J/m², with a bare ionisation energy of 5.90 eV for Gd₂O₃ and Si–O nearest across (its joined cell's furthest atom, of O, moved 0.71 Å)", "another pair of endings ties with the first, in this ranking or in the potential's alone, so its values could have come first"], "bonding": "shortest distance across 1.78 Å (Si–O, the film's atom first); contacts within 1.17 times their covalent radii and 0.7 Å of both atoms' shortest: Si–O 1.2 per nm² at 1.78 Å, Zr–O 3.7 per nm² at 2.17–2.24 Å, Si–Gd 6.2 per nm² at 2.77–3.19 Å", "structure": {"cell_A": [[9.281, 0.0, 0.0], [-3.094, 8.75, 0.0], [0.0, 0.0, 44.8]], "symbols": "O Gd O O Gd Gd O O Gd O Gd O O O Gd Gd O O O Gd O Gd O O Gd Gd O O Gd O Gd O O O Gd Gd O O O Gd O Gd O O Gd Gd O O Gd O Gd O O O Gd Gd O O O Gd O Gd O O Gd Gd O O Gd O Gd O O O Gd Gd O O O Gd O Gd O O Gd Gd O O Gd O Gd O O O Gd Gd O O O Gd Zr Si Si Zr Si Si Zr Si Si Zr Si Si Zr Si Si Zr Si Si Zr Si Si Zr Si Si Zr Si Si Zr Si Si Zr Si Si Zr Si Si Zr Si Si Zr Si Si Zr Si Si Zr Si Si Zr Si Si Zr Si Si Zr Si Si Zr Si Si Zr Si Si", "substrate_atoms": 100, "positions_from_the_learned_potential_A": [[0.88, 4.3, 7.08], [4.34, 0.21, 7.28], [3.85, 2.33, 7.14], [6.72, 5.98, 7.31], [1.56, 2.26, 7.45], [4.66, 6.6, 7.47], [2.48, 7.08, 7.36], [-0.64, 2.02, 7.65], [-1.24, 4.23, 7.61], [2.29, 0.02, 7.68], [1.75, 5.41, 8.77], [5.31, 7.93, 8.98], [5.32, 0.85, 9.06], [4.09, 5.29, 9.05], [4.47, 3.04, 9.15], [-1.75, 7.35, 9.06], [6.68, 3.42, 9.28], [2.13, 3.16, 9.35], [-0.47, 5.47, 9.3], [7.56, 1.28, 9.38], [-0.74, 8.64, 10.7], [4.43, 6.73, 10.82], [2.1, 6.54, 10.78], [-0.47, 2.34, 10.95], [-1.54, 4.38, 11.03], [4.63, 0.0, 11.05], [6.66, 6.42, 11.09], [4.1, 2.22, 11.27], [1.75, 2.04, 11.26], [6.93, 0.08, 11.35], [-1.35, 7.52, 12.63], [6.68, 3.27, 12.71], [4.1, 5.64, 12.72], [-0.49, 5.32, 12.8], [1.74, 5.74, 12.87], [7.93, 1.37, 12.87], [2.08, 3.5, 12.94], [0.86, 7.94, 13.03], [0.86, 0.82, 13.04], [4.45, 3.42, 13.11], [3.95, 8.74, 14.45], [7.54, 4.51, 14.53], [-2.35, 6.8, 14.54], [3.83, 1.87, 14.67], [4.64, 6.56, 14.77], [1.55, 2.19, 14.77], [-0.74, 2.5, 14.86], [2.35, 6.32, 14.99], [1.74, 8.61, 15.0], [5.33, 4.38, 15.09], [7.93, 0.96, 16.42], [2.24, 3.55, 16.49], [-0.86, 5.19, 16.51], [1.01, 0.88, 16.59], [-1.74, 7.38, 16.66], [4.45, 3.01, 16.66], [0.49, 7.81, 16.73], [5.18, 7.49, 16.81], [5.7, 1.11, 16.83], [1.35, 5.61, 16.9], [5.45, 4.3, 18.24], [1.35, 2.32, 18.32], [8.27, 2.14, 18.33], [2.6, 6.7, 18.46], [4.64, 0.0, 18.56], [-1.55, 4.38, 18.56], [3.58, 2.05, 18.65], [-2.08, 6.61, 18.78], [4.83, 6.43, 18.79], [0.74, 4.45, 18.87], [4.83, 3.14, 20.17], [0.46, 7.67, 20.27], [1.0, 1.27, 20.28], [5.69, 0.95, 20.41], [7.92, 1.37, 20.35], [1.75, 5.76, 20.37], [5.2, 7.88, 20.44], [7.05, 3.59, 20.63], [3.92, 5.16, 20.51], [-1.77, 7.8, 20.61], [0.89, 4.39, 22.02], [4.36, 0.09, 22.06], [3.78, 2.34, 22.08], [6.99, 6.21, 22.2], [1.51, 2.17, 22.28], [4.67, 6.48, 22.22], [2.41, 6.94, 22.31], [8.56, 2.04, 22.41], [-1.3, 4.26, 22.6], [2.17, 0.03, 22.61], [1.88, 5.36, 23.79], [5.37, 7.99, 23.63], [5.18, 0.71, 24.2], [4.04, 4.99, 23.65], [4.44, 3.0, 24.1], [-1.88, 7.47, 24.04], [6.78, 3.23, 24.31], [1.88, 3.08, 24.48], [-0.28, 5.88, 24.33], [7.37, 1.0, 23.89], [-0.01, 6.09, 37.44], [7.91, 0.49, 37.72], [2.39, 0.02, 37.42], [0.55, 1.32, 35.79], [1.77, 7.01, 35.7], [-1.78, 7.34, 35.74], [-0.02, 6.09, 33.86], [8.16, 0.31, 33.88], [2.32, 0.06, 33.84], [0.57, 1.3, 32.04], [1.72, 7.05, 32.04], [-1.77, 7.34, 32.04], [-0.02, 6.07, 30.21], [8.12, 0.37, 30.16], [2.32, 0.05, 30.24], [0.58, 1.35, 28.27], [1.65, 7.09, 28.35], [-1.74, 7.32, 28.33], [-0.04, 5.96, 26.46], [7.93, 0.5, 26.54], [-0.74, 8.73, 26.63], [7.21, 3.17, 37.44], [2.75, 6.32, 37.72], [6.52, 5.85, 37.42], [4.67, 7.15, 35.79], [-0.29, 4.1, 35.7], [5.44, 4.42, 35.74], [7.2, 3.18, 33.86], [3.01, 6.14, 33.88], [6.45, 5.89, 33.84], [4.69, 7.14, 32.04], [-0.34, 4.14, 32.04], [5.44, 4.42, 32.04], [7.22, 3.19, 30.22], [2.95, 6.17, 30.18], [6.46, 5.9, 30.24], [4.65, 7.17, 28.33], [-0.29, 4.07, 28.34], [5.5, 4.46, 28.37], [7.24, 3.25, 26.42], [2.78, 6.33, 26.45], [6.45, 5.93, 26.68], [5.15, 0.26, 37.44], [0.69, 3.4, 37.72], [4.45, 2.93, 37.42], [2.61, 4.23, 35.79], [6.93, 1.18, 35.7], [3.38, 1.51, 35.74], [5.14, 0.26, 33.86], [0.94, 3.22, 33.88], [4.39, 2.98, 33.84], [2.63, 4.22, 32.04], [6.87, 1.22, 32.04], [3.38, 1.5, 32.04], [5.14, 0.25, 30.23], [0.9, 3.25, 30.19], [4.4, 2.97, 30.23], [2.59, 4.22, 28.32], [6.77, 1.31, 28.36], [3.38, 1.41, 28.36], [5.12, 0.29, 26.37], [1.06, 3.19, 26.04], [4.47, 2.92, 26.88]], "relaxed_positions_A": [[0.88, 4.3, 7.08], [4.34, 0.21, 7.28], [3.85, 2.33, 7.14], [6.72, 5.98, 7.31], [1.56, 2.26, 7.45], [4.66, 6.6, 7.47], [2.48, 7.08, 7.36], [-0.64, 2.02, 7.65], [-1.24, 4.23, 7.61], [2.29, 0.02, 7.68], [1.75, 5.41, 8.77], [5.31, 7.93, 8.98], [5.32, 0.85, 9.06], [4.09, 5.29, 9.05], [4.47, 3.04, 9.15], [-1.75, 7.35, 9.06], [6.68, 3.42, 9.28], [2.13, 3.16, 9.35], [-0.47, 5.47, 9.3], [7.56, 1.28, 9.38], [-0.74, 8.64, 10.7], [4.43, 6.73, 10.82], [2.1, 6.54, 10.78], [-0.47, 2.34, 10.95], [-1.54, 4.38, 11.03], [4.63, 0.0, 11.05], [6.66, 6.42, 11.09], [4.1, 2.22, 11.27], [1.75, 2.04, 11.26], [6.93, 0.08, 11.35], [-1.35, 7.52, 12.63], [6.68, 3.27, 12.71], [4.1, 5.64, 12.72], [-0.49, 5.32, 12.8], [1.74, 5.74, 12.87], [7.93, 1.37, 12.87], [2.08, 3.5, 12.94], [0.86, 7.94, 13.03], [0.86, 0.82, 13.04], [4.45, 3.42, 13.11], [3.95, 8.74, 14.45], [7.54, 4.51, 14.53], [-2.35, 6.8, 14.54], [3.83, 1.87, 14.67], [4.64, 6.56, 14.77], [1.55, 2.19, 14.77], [-0.74, 2.5, 14.86], [2.35, 6.32, 14.99], [1.74, 8.61, 15.0], [5.33, 4.38, 15.09], [7.93, 0.96, 16.42], [2.24, 3.55, 16.49], [-0.86, 5.19, 16.51], [1.01, 0.88, 16.59], [-1.74, 7.38, 16.66], [4.45, 3.01, 16.66], [0.49, 7.81, 16.73], [5.18, 7.49, 16.81], [5.7, 1.11, 16.83], [1.35, 5.61, 16.9], [5.45, 4.3, 18.24], [1.35, 2.32, 18.32], [8.27, 2.14, 18.33], [2.6, 6.7, 18.46], [4.64, 0.0, 18.56], [-1.55, 4.38, 18.56], [3.58, 2.05, 18.65], [-2.08, 6.61, 18.78], [4.83, 6.43, 18.79], [0.74, 4.45, 18.87], [4.84, 3.14, 20.23], [0.47, 7.66, 20.3], [1.01, 1.29, 20.32], [5.69, 0.94, 20.43], [7.93, 1.39, 20.42], [1.74, 5.75, 20.43], [5.2, 7.89, 20.45], [7.05, 3.61, 20.67], [3.91, 5.16, 20.52], [-1.77, 7.8, 20.68], [0.89, 4.41, 22.1], [4.37, 0.09, 22.14], [3.8, 2.36, 22.14], [7.01, 6.23, 22.27], [1.52, 2.2, 22.36], [4.69, 6.46, 22.27], [2.43, 6.94, 22.36], [8.55, 2.05, 22.49], [-1.3, 4.27, 22.76], [2.17, 0.04, 22.67], [1.88, 5.4, 23.91], [5.38, 7.99, 23.68], [5.14, 0.66, 24.32], [4.04, 4.98, 23.72], [4.42, 2.97, 24.25], [-1.86, 7.51, 24.19], [6.75, 3.21, 24.43], [1.84, 3.06, 24.58], [-0.29, 5.89, 24.44], [7.31, 0.99, 23.99], [-0.04, 6.09, 37.59], [7.88, 0.48, 37.87], [2.37, 0.01, 37.56], [0.52, 1.31, 35.94], [1.75, 7.01, 35.84], [-1.81, 7.34, 35.88], [-0.04, 6.09, 34.01], [8.14, 0.3, 34.03], [2.3, 0.06, 33.99], [0.54, 1.3, 32.19], [1.69, 7.05, 32.19], [-1.8, 7.33, 32.19], [-0.03, 6.06, 30.36], [8.07, 0.37, 30.31], [2.28, 0.05, 30.35], [0.55, 1.33, 28.42], [1.63, 7.08, 28.48], [-1.77, 7.29, 28.44], [-0.04, 5.95, 26.59], [7.95, 0.45, 26.65], [-0.73, 8.76, 26.75], [7.18, 3.17, 37.59], [2.73, 6.32, 37.87], [6.49, 5.85, 37.56], [4.65, 7.15, 35.94], [-0.31, 4.09, 35.84], [5.41, 4.42, 35.88], [7.17, 3.17, 34.01], [2.98, 6.14, 34.03], [6.42, 5.89, 33.99], [4.67, 7.13, 32.19], [-0.37, 4.13, 32.19], [5.42, 4.42, 32.19], [7.21, 3.17, 30.36], [2.91, 6.18, 30.32], [6.43, 5.9, 30.36], [4.63, 7.16, 28.46], [-0.27, 4.04, 28.43], [5.49, 4.46, 28.48], [7.23, 3.2, 26.57], [2.79, 6.33, 26.59], [6.43, 5.9, 26.76], [5.12, 0.25, 37.59], [0.67, 3.4, 37.87], [4.43, 2.93, 37.56], [2.58, 4.23, 35.94], [6.9, 1.18, 35.84], [3.35, 1.5, 35.88], [5.11, 0.26, 34.01], [0.92, 3.22, 34.03], [4.36, 2.97, 33.99], [2.6, 4.22, 32.19], [6.85, 1.22, 32.19], [3.36, 1.5, 32.19], [5.12, 0.24, 30.36], [0.86, 3.26, 30.33], [4.36, 2.97, 30.36], [2.57, 4.23, 28.45], [6.76, 1.29, 28.48], [3.35, 1.43, 28.5], [5.1, 0.24, 26.52], [0.98, 3.23, 26.13], [4.46, 2.89, 27.02]], "largest_force_eV_per_A": 0.033}, "run_times": ["structure search with the learned potential PET-MAD and D3 (163 atoms): 288 s on 16 vCPUs (AMD EPYC).", "r²SCAN+rVV10 potentials and edges of a bulk crystal in our DFT code (40 atoms): 15 s on 16 vCPUs (AMD EPYC).", "HSE06 band edges of a bulk crystal in our DFT code (40 atoms): 206 s on 60 vCPUs (AMD EPYC).", "r²SCAN+rVV10 relaxation of a slab in our DFT code, 4 runs (100 to 163 atoms): 282 to 3,975 s each on 16 vCPUs (AMD EPYC, Intel Xeon).", "r²SCAN+rVV10 single point of a slab in our DFT code, 4 runs (100 to 163 atoms): 213 to 3,816 s each on 16 vCPUs (AMD EPYC, Intel Xeon).", "r²SCAN+rVV10 relaxation of a slab in our DFT code (63 atoms): 53 s on 16 vCPUs (Intel Xeon).", "r²SCAN+rVV10 single point of a slab in our DFT code (63 atoms): 95 s on 16 vCPUs (Intel Xeon)."]}